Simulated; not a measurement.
{"property": "ideal tensile strength", "host": "Mo", "host_structure": "bcc", "load": "tension along [1 0 0]", "guest": "Rh on 1 of 16 Mo sites", "cell": "Mo15Rh", "series": ["The ideal strength of bcc Mo in tension along [1 0 0], with a guest on 1 of 16 Mo sites", "The ideal strength of bcc Mo in tension along [1 0 0], by its share of Rh on Mo sites"], "definition": "The crystal is stretched along [1 0 0], which is z, with its atoms and the other five stresses relaxed. The x axis is along [0 1 0]. The guests form an ordered, neutral superlattice, whether or not so much would dissolve. Its planes of guests can set the peak, so a random solution's strength may be quite different. The ideal strength is the first peak of the true stress against the engineering strain, along a path that keeps the cell's periodicity and the symmetry that the load leaves. It is an upper bound for a crystal with no defects, and real ones usually fail far below it.", "method": "r²SCAN, PBEsol and RPBE each relaxed the crystal and followed its own path, in VASP 6.6.1 (a patched build), in a cell of 16 atoms with 432 k-points and Methfessel–Paxton smearing of 0.2 eV. All values are from plane waves to 600 eV and the PAW datasets Mo_sv_GW and Rh_sv_GW. Stresses were corrected for the basis's Pulay stress. An optimiser of ours relaxed whatever the load's symmetry leaves free, until what was left should change the stress by about 1% or 0.02 GPa, though a point, even the peak, can be some 6% high where the crystal is about to give way. The highest point was then nudged, within that symmetry, and relaxed again more tightly. A fall of under 2% or 0.12 GPa isn't counted as a peak. The peak is the highest calculated point, so its strain can be off by half a step, and its stress can be about 2% low. The runs had no spin, and at the highest stress a start from parallel moments found no lower state. With no load, the cell was also relaxed from a shake, which found nothing over 0.015 eV lower. The pure host's path, on its own usual k-mesh, was tested near its highest stress, and further back if it was unstable there. The test took the phonons by finite displacements (Phonopy), at the 32 wavevectors of a supercell of 32 atoms with 216 k-points, and long waves in every direction from the elastic constants under that stress. It misses instabilities at other wavevectors, and any that has healed by that strain. Wavevectors are in the conventional cell's reciprocal vectors. There is no spin–orbit coupling, zero-point motion or temperature.", "known_errors": "Values of this sort haven't been checked against measurements. In a sample of cases, a finer k-mesh with less smearing moved most peaks by under 1%, but several metals' by up to 7%. Where a curve pauses, the mesh can also decide whether that pause counts as the first peak, and so change the value severalfold. Single points in a second code, our DFT code, on the same structures gave most peak stresses within 2%, and all over 1 GPa within 6%. A metal's first slope is less certain than its peak. In tests of a metal with a guest, the finer mesh moved changes from the pure host of under 20% by up to 2 percentage points, so a smaller change means little.", "peak_stress_GPa": {"r2SCAN": 25.0, "PBEsol": 23.5, "RPBE": 21.3}, "agreement": "The methods span 3.7 GPa, or 16% of their mean size.", "strain_at_the_peak_percent": {"r2SCAN": 12.5, "PBEsol": 11.2, "RPBE": 11.2}, "how_the_path_ends": {"r2SCAN, PBEsol and RPBE": "The stress passes through a smooth peak."}, "earlier_instability": "Whether a distortion that the path forbids sets in earlier wasn't tested. In r²SCAN, in the pure host, no tested phonon or long wave is clearly unstable at a strain of 12.5%, where the stress is 100% of its highest.", "pure_host_peak_stress_on_the_same_k_points_GPa": {"r2SCAN": 31.6, "PBEsol": 30.1, "RPBE": 27.4}, "change_from_the_pure_host_percent": {"r2SCAN": -20.7, "PBEsol": -22.1, "RPBE": -22.3}, "agreement_on_the_change": "The methods agree on the sign. They span 1.6 percentage points, or 7% of their mean size.", "unstrained_crystal": {"space_group": "Pm-3m (221)", "conventional_cell_to_which_the_indices_refer_as_a_mean_over_the_supercell": {"r2SCAN": {"a_ang": 3.145}, "PBEsol": {"a_ang": 3.125}, "RPBE": {"a_ang": 3.171}}, "volume_that_the_guest_adds_good_to_about_1_r2SCAN_ang3": -1.6, "structure_r2SCAN": {"cell_ang": [[0.0, 6.289, 0.0], [6.289, 0.0, 0.0], [0.0, 0.0, -6.289]], "atoms_ang": ["Mo 1.591 4.699 -4.699", "Mo 4.699 1.591 -4.699", "Mo 0.000 0.000 -3.145", "Mo 1.591 1.591 -1.591", "Mo 3.145 0.000 0.000", "Mo 0.000 3.145 0.000", "Mo 1.591 1.591 -4.699", "Mo 3.145 3.145 -3.145", "Mo 4.699 1.591 -1.591", "Mo 1.591 4.699 -1.591", "Mo 3.145 3.145 0.000", "Mo 4.699 4.699 -4.699", "Mo 0.000 3.145 -3.145", "Mo 3.145 0.000 -3.145", "Mo 4.699 4.699 -1.591", "Rh 0.000 0.000 0.000"]}}, "path_r2SCAN": {"columns": ["strain_percent", "stress_GPa", "energy_meV_per_atom", "volume_change_percent", "strain_along_x_percent", "strain_along_y_percent", "the_Mo–Mo_bond_that_stretches_most_ang"], "rows": ["0.0 | 0.02 | 0.0 | 0.0 | 0.0 | 0.0 | 3.181", "1.0 | 3.52 | 1.7 | 0.4 | -0.3 | -0.3 | 3.215", "2.5 | 8.39 | 10.3 | 1.1 | -0.7 | -0.7 | 3.267", "5.0 | 15.5 | 39.0 | 2.2 | -1.3 | -1.3 | 3.354", "7.5 | 20.7 | 81.7 | 3.2 | -2.0 | -2.0 | 3.442", "10.0 | 24.3 | 133.8 | 4.0 | -2.8 | -2.8 | 3.535", "11.2 | 25.0 | 162.0 | 4.2 | -3.2 | -3.2 | 3.586", "12.5 | 25.0 | 190.4 | 4.4 | -3.7 | -3.7 | 3.638", "13.8 | 24.3 | 218.1 | 4.4 | -4.2 | -4.2 | 3.687", "15.0 | 23.6 | 244.6 | 4.5 | -4.7 | -4.7 | 3.731"]}, "path_PBEsol_strain_percent_and_stress_GPa": "0.0 0.01; 1.0 3.46; 2.5 8.21; 5.0 15.0; 7.5 20.0; 10.0 23.0; 11.2 23.5; 12.5 23.1; 15.0 20.6", "path_RPBE_strain_percent_and_stress_GPa": "0.0 0.01; 1.0 3.12; 2.5 7.41; 5.0 13.5; 7.5 18.0; 10.0 20.8; 11.2 21.3; 12.5 21.1; 15.0 19.4", "at_the_highest_stress_r2SCAN": {"space_group": "P4/mmm (123)", "stresses_xx_yy_zz_yz_xz_xy_GPa_tension_positive": [0.0, 0.0, 25.0, 0.0, 0.0, 0.0], "bonds_in_the_cell_with_their_lengths_unstrained_and_here_ang": ["4 Mo–Mo: 3.18 to 3.64", "2 Mo–Rh: 3.14 to 3.54", "6 Mo–Mo: 3.14 to 3.54", "4 Mo–Mo: 3.11 to 3.44", "8 Mo–Mo: 2.71 to 2.81", "16 Mo–Mo: 2.73 to 2.81", "8 Mo–Mo: 2.69 to 2.75", "4 more sets", "12 Mo–Mo: 3.14 to 3.03", "4 Mo–Rh: 3.14 to 3.03", "8 Mo–Mo: 3.18 to 3.03"], "structure": {"cell_ang": [[0.0, 6.058, 0.0], [6.058, 0.0, 0.0], [0.0, 0.0, -7.076]], "atoms_ang": ["Mo 1.514 4.544 -5.257", "Mo 4.544 1.514 -5.257", "Mo 0.000 0.000 -3.538", "Mo 1.514 1.514 -1.819", "Mo 3.029 0.000 0.000", "Mo 0.000 3.029 0.000", "Mo 1.514 1.514 -5.257", "Mo 3.029 3.029 -3.538", "Mo 4.544 1.514 -1.819", "Mo 1.514 4.544 -1.819", "Mo 3.029 3.029 0.000", "Mo 4.544 4.544 -5.257", "Mo 0.000 3.029 -3.538", "Mo 3.029 0.000 -3.538", "Mo 4.544 4.544 -1.819", "Rh 0.000 0.000 0.000"]}}, "run_times": ["r²SCAN relaxation of the crystal, in VASP, 2 runs (1 atoms): 29 to 178 s each on 16 vCPUs (AMD EPYC).", "r²SCAN relaxations of the crystal with its guest, in VASP (16 atoms): 2,778 s on 32 vCPUs (Intel Xeon).", "r²SCAN relaxations along the path, in VASP, 3 runs (16 atoms): 1,267 to 1,662 s each on 32 vCPUs (AMD EPYC, Intel Xeon).", "r²SCAN relaxations along the path, in VASP, 2 runs (1 atoms): 404 to 839 s each on 16 vCPUs (AMD EPYC).", "r²SCAN phonons and stiffness of the unstrained crystal, in VASP (32 atoms): 2,504 s on 32 vCPUs (Intel Xeon).", "r²SCAN phonons and stiffness of the strained crystal, in VASP (32 atoms): 2,670 s on 32 vCPUs (Intel Xeon).", "r²SCAN single point at the peak, and a trial of moments, in VASP (16 atoms): 1,210 s on 32 vCPUs (AMD EPYC).", "PBEsol relaxation of the crystal, in VASP (16 atoms): 410 s on 32 vCPUs (Intel Xeon).", "PBEsol relaxations along the path, in VASP, 3 runs (16 atoms): 553 to 1,484 s each on 32 vCPUs (AMD EPYC).", "PBEsol relaxation of the crystal, in VASP (1 atoms): 20 s on 16 vCPUs (AMD EPYC).", "PBEsol relaxations along the path, in VASP (1 atoms): 135 s on 16 vCPUs (AMD EPYC).", "RPBE relaxation of the crystal, in VASP (16 atoms): 336 s on 32 vCPUs (AMD EPYC).", "RPBE relaxations along the path, in VASP, 3 runs (16 atoms): 610 to 1,682 s each on 32 vCPUs (AMD EPYC).", "RPBE relaxation of the crystal, in VASP (1 atoms): 20 s on 16 vCPUs (AMD EPYC).", "RPBE relaxations along the path, in VASP (1 atoms): 184 s on 16 vCPUs (AMD EPYC)."]}